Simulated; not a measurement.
{"series": "Adsorption of the compounds MMe3 on hydroxylated monoclinic HfO₂(001), with 7.6 bridging OH per nm²", "what_changes": "the central atom M", "about": "These values are gathered from the members' own records, and the series may have further members that aren't given here. A pair of members is compared in the methods that have both. The methods disagree on it if two put it in opposite orders, each by more than any stated margin, and it's otherwise too close to tell if one is within that margin. Signs are counted likewise. A percentage is null where the mean size is within the margin. Agreement between methods doesn't show that they're right.", "quantities": [{"quantity": "adsorption energy, in eV", "methods_and_checks": ["Plane-wave PAW DFT, with one adsorbate in a periodic slab's cell. A learned potential proposed the poses, r²SCAN+rVV10 relaxed the best, and the other functionals took its lowest structure, which they relaxed again on metals and left as it was elsewhere, so another form may be lower in them. Each value is for the lowest structure found in which the adsorbate stays whole, counted from the clean slab and the free adsorbate, and is negative for binding. A member that reacted in every start, or in effect in its lowest structure, is missing. Reactions weren't searched for and no barrier was calculated, so a member with no remark on a lower product may be only metastable too. Members can also differ in their cell, as each one's coverage shows, and unlike surfaces in their slab's thickness and in how fully they're ended."], "members": [{"member": "AlMe3", "note": "0.9 per nm²; Al bonded to the surface's O at 1.84 Å; counted from the monomer, though its vapour can be largely dimers; its class is unchecked against measurements", "r²SCAN+rVV10": -1.81, "rev-vdW-DF2": -1.46, "RPBE-D3": -1.35, "HSE06-D3": -1.9, "ωB97M-V": -1.82}, {"member": "GaMe3", "note": "0.9 per nm²; Ga bonded to the surface's O at 2.06 Å; its class is unchecked against measurements", "r²SCAN+rVV10": -1.18, "rev-vdW-DF2": -0.87, "RPBE-D3": -0.83, "HSE06-D3": -1.24, "ωB97M-V": -1.2}, {"member": "InMe3", "note": "0.9 per nm²; In bonded to the surface's O at 2.29 Å; its class is unchecked against measurements", "r²SCAN+rVV10": -1.22, "rev-vdW-DF2": -0.9, "RPBE-D3": -0.87, "HSE06-D3": -1.28, "ωB97M-V": -1.24}], "agreement": {"margin": 0.05, "all methods": {"on_each_member's_sign": {"agree": 3, "disagree": 0}, "on_each_pair's_order": {"agree": 2, "disagree": 0, "too_close_to_tell": 1}}, "rev-vdW-DF2 against r²SCAN+rVV10": {"on_each_member's_sign": {"agree": 3, "disagree": 0}, "on_each_pair's_order": {"agree": 2, "disagree": 0, "too_close_to_tell": 1}, "mean_difference": 0.327, "mean_absolute_difference_as_percent_of_the_mean_size": 23.3, "mean_absolute_difference_in_changes_between_members_as_percent_of_their_mean_size": 6.3}, "RPBE-D3 against r²SCAN+rVV10": {"on_each_member's_sign": {"agree": 3, "disagree": 0}, "on_each_pair's_order": {"agree": 2, "disagree": 0, "too_close_to_tell": 1}, "mean_difference": 0.387, "mean_absolute_difference_as_percent_of_the_mean_size": 27.6, "mean_absolute_difference_in_changes_between_members_as_percent_of_their_mean_size": 17.5}, "HSE06-D3 against r²SCAN+rVV10": {"on_each_member's_sign": {"agree": 3, "disagree": 0}, "on_each_pair's_order": {"agree": 2, "disagree": 0, "too_close_to_tell": 1}, "mean_difference": -0.07, "mean_absolute_difference_as_percent_of_the_mean_size": 5.0, "mean_absolute_difference_in_changes_between_members_as_percent_of_their_mean_size": 4.8}, "ωB97M-V against r²SCAN+rVV10": {"on_each_member's_sign": {"agree": 3, "disagree": 0}, "on_each_pair's_order": {"agree": 2, "disagree": 0, "too_close_to_tell": 1}, "mean_difference": -0.0167, "mean_absolute_difference_as_percent_of_the_mean_size": 1.2, "mean_absolute_difference_in_changes_between_members_as_percent_of_their_mean_size": 1.6}}}]}